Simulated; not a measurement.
{"property": "structure and energy of a dislocation's core", "host": "GaN", "host_structure": "wurtzite", "dislocation": "threading edge (a-type) dislocation", "burgers_vector": "1/3⟨11-20⟩, 3.18 Å long", "line": "[0001]", "glide_plane": "{1-100}", "form": "first core: another bonding, which relaxed from the start 'open 10 ring'; second core: 5/7 ring (rings as seen along the line)", "series": "The threading edge (a-type) dislocation by host and by form, and the dislocations of GaN.", "cell": "A periodic cell of 340 atoms, 5.2 Å long along the line, has two straight dislocations of opposite sign. Each lies 18 Å from the nearest other, and the cell was strained to cancel its mean stress, except along the line.", "method": "Plane-wave PAW DFT, at 0 K, with no vibrations or spin–orbit coupling. Every run has a cutoff of 330 eV (the middle of its fade, and below the program's default for many elements) and Gaussian smearing of 0.01 eV. r²SCAN relaxed the structures, at its own lattice. The values in HSE06 and a dielectric-dependent r²SCAN hybrid (18.4% exact exchange, which is 1/ε∞ in r²SCAN) are single points on those. Each supercell's energy follows the DFT code's search for lower electronic states, magnetic ones included. Forces are under 0.005 eV/Å on a 1×1×2 k-mesh that is shifted by a quarter step. The final energies and bands are on Γ-centred meshes, of 1×1×8 in r²SCAN, and 1×1×4 in HSE06 and the dielectric-dependent r²SCAN hybrid.", "search": "Classical potentials, fitted to other crystals of this sort or to this one, relaxed 2296 starts from elasticity, some after heating. DFT relaxed 4 of their low or well-known forms. The learned potential PET-MAD then relaxed 320 random leaps from the lowest, and DFT relaxed 2 of its other forms. Only neutral, stoichiometric cells of this period were tried.", "definition": "Energies are for each Å of one dislocation, as the mean of the two. The excess is over the same atoms in the perfect crystal, and depends on this cell. The core's energy is that less the array's anisotropic elastic energy, such that a lone dipole of width d along x has 2 E_core + 2 K ln(d/b). So it depends on the choice of b as the core's radius. The excess volume is the cell's over the crystal's for the same atoms, at the crystal's length along the line. Forms are compared by the core's energy, with r²SCAN's elastic energies in every method.", "known_errors": "This kind of calculation missed its check against measurements. Only 4 of 11 HSE06 level depths were within a factor of 1.5 (median error 61%), and those of partials in CdTe, ZnSe and GaN, which charge each other in these cells, were 680–850% too deep. r²SCAN matched 9 of 11 imaged forms, no better than guessing, missing AlN's edge and GaN's mixed core. Two spacings in CdTe were 1% and 11% too wide. Energies and bond lengths are unchecked. For the lowest forms of 12 partials and Lomer dislocations, a cell with 1.8 times the atoms changed the core's energy by 0.005 eV/Å (2%) on average, and the array's HSE06 gap by 0.05 eV (5%). Split and metallic cores can change several times as much. In 19 random cases, twice as many leaps from another seed found a lower form twice, by up to 0.015 eV/Å (4%), and once missed the first search's, by 0.07 eV/Å (12%). In 58 tests of r²SCAN, PBEsol and RPBE on small cells, these settings gave forces within 0.5% of those at 600 eV with the default cores.", "excess_energy_eV_per_ang": {"r²SCAN": 2.345, "HSE06": 2.375, "dielectric-dependent r²SCAN hybrid": 2.464}, "agreement": "They span 0.119 eV/Å, or 5% of their mean size.", "in_r²SCAN": {"core_energy_eV_per_ang": 0.991, "elastic_energy_eV_per_ang": 1.353, "prefactor_K_eV_per_ang": 0.793, "excess_volume_ang3_per_ang": 2.7, "crystal": {"lattice_ang": {"a": 3.184, "c": 5.184}, "stiffness_GPa": {"C11": 364, "C12": 133, "C13": 95, "C33": 401, "C44": 98}}}, "forms": {"energy_over_r²SCAN's_lowest_form_eV_per_ang": {"5/7 ring (rings as seen along the line)": {"r²SCAN": 0.0, "HSE06": 0.0, "dielectric-dependent r²SCAN hybrid": 0.0}, "first core: another bonding, which relaxed from the start 'open 10 ring'; second core: 5/7 ring (rings as seen along the line)": {"r²SCAN": 0.039, "HSE06": 0.048, "dielectric-dependent r²SCAN hybrid": 0.048}, "8 ring (rings as seen along the line)": {"r²SCAN": 0.115, "HSE06": 0.137, "dielectric-dependent r²SCAN hybrid": 0.128}}, "agreement": "No method puts another form more than 0.005 eV/Å below r²SCAN's lowest.", "starts_that_gave_no_form_of_their_own": {"4 ring": "It became like the form: 8 ring (rings as seen along the line)."}}, "Kohn_Sham_levels": {"about": "In eV above the perfect crystal's valence edge, as the potential at the atoms farthest from the cores places it, and at the mesh's k-points. They include the shifts from the array's strain. Where has_gap is false, bands overlap or are partly filled. bands has up to four filled and four empty ones that reach into the gap (in a magnetic cell each is one spin's), each as its lowest and highest level, its filling, and at its end nearest mid-gap its shares within 2.3 bonds of the first core and the second core (where an even spread gives 0.08).", "r²SCAN": {"crystal's_gap": 2.37, "highest_filled_level": 1.14, "lowest_empty_level": 2.06, "has_gap": true}, "HSE06": {"crystal's_gap": 3.21, "highest_filled_level": 1.32, "lowest_empty_level": 2.85, "has_gap": true, "bands": [[-0.23, 0.18, 1.0, 0.14, 0.22], [-0.15, 0.35, 1.0, 0.05, 0.13], [0.82, 1.06, 1.0, 0.94, 0.0], [1.06, 1.32, 1.0, 0.0, 0.95], [2.85, 3.06, 0.0, 0.45, 0.03]]}, "dielectric-dependent r²SCAN hybrid": {"crystal's_gap": 3.7, "highest_filled_level": 1.3, "lowest_empty_level": 3.31, "has_gap": true}}, "structure_in_r²SCAN": {"about": "z is along the line, and y normal to {1-100}. The atoms nearest to a core are given as element, x, y and z in Å from its middle, and Löwdin charge in e (less the cell's mean). Atoms count as bonded within 1.2 times the crystal's bond, and like ones that share no unlike neighbour within 1.22 times their covalent radii's sum and 1.4 bonds (1.5 if both lack a neighbour).", "cell_ang": [[27.18, 0.0, 0.0], [1.52, 27.65, 0.01], [0.0, 0.0, 5.18]], "first core": {"period_ang": 5.18, "in_5.18_ang_of_line": {"rings_of_3_4_5_or_7_atoms": {"5": 1, "7": 4}, "atoms_without_their_four_usual_neighbours": {"Ga bonded to 1 Ga and 3 N": 2, "N bonded to 3 Ga": 2}}, "shortest_and_longest_bonds_ang": {"Ga–N": [1.79, 2.12], "Ga–Ga": [2.88, 2.88]}, "least_and_greatest_bond_angle_deg": [88, 129], "least_and_greatest_Voronoi_volume_percent_over_the_crystal's": [-8.9, 22.9], "electron's_potential_energy_around_it_over_the_far_atoms'_eV": -0.03, "atoms": ["N -1.34 -0.41 4.45 -0.84", "N 1.40 -0.37 4.46 -0.84", "Ga -1.41 -0.44 2.66 0.79", "Ga 1.47 -0.40 2.67 0.79", "Ga 1.45 -2.08 5.14 0.85", "Ga -1.41 -2.12 5.14 0.85", "N 1.45 -2.10 1.88 -0.84", "N -1.41 -2.13 1.87 -0.84", "Ga -2.39 0.92 5.16 0.84", "N -2.41 0.95 1.92 -0.82", "Ga 2.46 0.96 5.16 0.84", "N 2.47 0.98 1.92 -0.82", "Ga 0.03 -3.15 2.58 0.86", "N 0.04 -3.17 4.49 -0.86", "Ga -1.87 2.71 2.60 0.84", "N -1.86 2.74 4.57 -0.81", "Ga 1.94 2.74 2.61 0.84", "N 1.93 2.77 4.57 -0.81", "N 0.03 3.41 1.99 -0.80", "Ga 0.04 3.46 0.01 0.84"]}, "second core": {"period_ang": 5.18, "in_5.18_ang_of_line": {"rings_of_3_4_5_or_7_atoms": {"4": 1, "5": 2, "7": 2}, "atoms_without_their_four_usual_neighbours": {"Ga bonded to 1 Ga and 3 N": 2, "N bonded to 3 Ga and 1 N": 2}}, "shortest_and_longest_bonds_ang": {"Ga–N": [1.87, 2.1], "Ga–Ga": [2.23, 2.23], "N–N": [1.57, 1.57]}, "least_and_greatest_bond_angle_deg": [81, 135], "least_and_greatest_Voronoi_volume_percent_over_the_crystal's": [-7.9, 18.6], "electron's_potential_energy_around_it_over_the_far_atoms'_eV": -0.01, "atoms": ["N 0.74 0.23 1.96 -0.53", "N -0.83 0.22 1.96 -0.53", "Ga 1.07 0.15 5.09 0.51", "Ga -1.16 0.14 5.09 0.51", "Ga 2.14 -1.02 2.60 0.83", "Ga 1.34 1.99 2.59 0.84", "N 1.41 1.98 4.51 -0.85", "Ga -1.43 1.97 2.59 0.84", "Ga -2.23 -1.04 2.60 0.83", "N -1.50 1.96 4.51 -0.85", "N 2.40 -1.06 4.53 -0.83", "N -2.49 -1.08 4.53 -0.83", "Ga -0.05 2.99 5.17 0.86", "N -0.05 3.07 1.91 -0.86", "N 1.78 -2.85 1.98 -0.81", "Ga 1.83 -2.82 0.00 0.84", "N -1.88 -2.87 1.98 -0.82", "Ga -1.93 -2.84 0.00 0.84", "N -0.05 -3.54 4.58 -0.80", "Ga -0.05 -3.60 2.60 0.83"]}}, "run_times": ["r²SCAN relaxations of a clean dipole's atoms and cell, in the DFT code, 4 runs (340 atoms): 602 to 980 s each on 16 vCPUs (AMD EPYC).", "r²SCAN single point of a clean dipole, with a search for lower electronic states, in the DFT code (340 atoms): 28 s on one H100.", "HSE06 single point of a clean dipole, with a search for lower electronic states, in the DFT code (340 atoms): 46 s on one H200.", "dielectric-dependent r²SCAN hybrid single point of a clean dipole, with a search for lower electronic states, in the DFT code (340 atoms): 54 s on one H200.", "a search for other forms of the cores, with the learned potential PET-MAD, 2 runs (340 atoms): 275 to 479 s each on 16 vCPUs (AMD EPYC, Intel Xeon).", "r²SCAN single point of the perfect supercell, with a search for lower electronic states, in the DFT code (360 atoms): 24 s on one H100.", "HSE06 single point of the perfect supercell, with a search for lower electronic states, in the DFT code (360 atoms): 38 s on one H100.", "dielectric-dependent r²SCAN hybrid single point of the perfect supercell, with a search for lower electronic states, in the DFT code (360 atoms): 66 s on one H100."]}